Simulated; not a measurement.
{"reaction": "MoOF4 + Al(N(CH3)2)3 → MoO(N(CH3)2)F3 + Al(N(CH3)2)2F", "what": "Exchange of ligands in the gas: F on Mo changes places with N(CH3)2 on the Al of Al(N(CH3)2)3.", "about": "One reaction of two uncharged molecules in the gas. The first is a precursor for atomic layer or chemical vapour deposition, a fragment of one or the product of its earlier exchanges, and the other a co-reactant, etchant, by-product or radical that it may meet. Such reactions run where doses overlap, and are only analogues of those on a surface. The reaction was listed by rule, so the same pair may react faster in another way, and its molecules may never have been made. Each is taken as a monomer, though some, such as BH3 and many of Al's, dimerise. Formulas show which atoms are joined, and no multiple bonds.", "method": {"program": "PySCF 2.15.1, in Gaussian basis sets with density fitting. Elements beyond Kr have scalar-relativistic core potentials, and lighter ones no relativity.", "search": "The learned potential OrbMol-v2 searched each molecule's shapes, conformers and spins. It sought the path from random guesses with the bonds half made, and by drawing the free molecules together, and followed each saddle down on both sides. Isomers of one complex are taken to interconvert freely.", "structures": "The lowest few forms of each molecule and the lowest path's saddles were relaxed in ωB97X-D3(BJ), in def2-TZVP with def2-SVP on C and H. So were that path's intermediates, and the reactants' complex and the deepest one where the potential binds them by over 34 kJ/mol, in one whole spin. That functional also gave the harmonic vibrations (by finite differences), the dipoles, the Mayer bond orders and the Hirshfeld charges, whose free atoms are spherical, spin-restricted Hartree–Fock ones. A structure that is marked as repeated is ωB97X-V's instead, as are its vibrations.", "energies": "Single points on those structures in def2-TZVPD, with no counterpoise correction. ωB97M-V is the main method, and each molecule has the spin that is lowest in it. Open shells are unrestricted, and so is a singlet saddle, pair's complex or molecule with a partly filled d shell, where ωB97X-D3(BJ) finds that lower. Those states were tested for stability only in that functional, from which the others start. The d⁰ molecules of Cr, Ru and Os were tested too, unless a doubt says otherwise, but are taken as open shells only where all four functionals prefer that by 8 kJ/mol or more, since exact exchange favours it. Other singlet molecules are restricted and untested. r²SCAN has no exact exchange, and usually puts barriers too low. Spin–orbit coupling is left out, but for the levels of free O, OH and halogen atoms, which are from separate first-order PBE0 runs in our DFT code.", "thermal_terms": "Ideal gases at 1 bar, of rigid rotors with unscaled harmonic vibrations, each in one conformer. The entropy of modes under about 100 cm⁻¹ is damped by Grimme's formula. All the methods share these terms.", "rates": "Transition-state theory from the free reactants over each saddle, with Eckart's tunnelling. That is in series with their meeting, as hard spheres 5 Å across, and with the products' parting, by detailed balance with such a meeting (or for a single product, with its falling apart at kT/h). They're forward rates, in the limit of high pressure, with any complex in a steady state. An error of 10 kJ/mol changes one eightfold at 300 °C. The shared entropies' error can be tenfold too, and isn't in the spread."}, "known_errors": ["Against measurements on small molecules, ωB97M-V missed three of our five marks. Its reaction enthalpies are off by 7 kJ/mol on average (8%) in 27 cases with no transition metal, which passed, and by 20 (24%) in 14 with one, which missed. Its 16 rates of abstraction are off threefold on average, which passed. Its 12 other rates are off twentyfold, and their changes between like cases by 106%, which missed. The worst are its only two of transition metals: Ti(NMe2)4 with NH3 is ten million times too slow, for no known reason, and Fe(CO)4 with H2, which changes spin, 20,000 times too fast. Its 20 activation energies are off by 7 kJ/mol (42%), which missed. In that order CCSD(T), which lacks that Ti case, is off by 6%, 16%, elevenfold, eightfold and 21%. Four more cases have no calculated rate. Nearly all the rates are of silanes and germanes, and none is of Mo, W, Ru, Rh or Ir, nor of an exchange between centres, a silylation, an addition to an oxo or a transfer of O.", "In 47 random cases with a rate, most of them small, a separate search from other random starts gave one over ten times higher in 1 (2%), by 300,000 times, and over ten times lower in 2.", "DFT refines only the potential's lowest saddle for a stage, unless that fails. "], "molecules": {"MoOF4": {"spin": "singlet", "reacting_bonds": ["Mo–F 1.84 Å, order 0.90"], "charges_e": ["Mo +1.13"], "dipole_D": 0.24, "symmetry_number": 4}, "Al(N(CH3)2)3": {"spin": "singlet", "reacting_bonds": ["Al–N 1.78 Å, order 1.11"], "charges_e": ["Al +0.58"], "dipole_D": 0.0, "symmetry_number": 6}, "MoO(N(CH3)2)F3": {"spin": "singlet", "reacting_bonds": ["Mo–N 1.87 Å, order 1.21"], "charges_e": ["Mo +0.99"], "dipole_D": 6.05, "symmetry_number": 1}, "Al(N(CH3)2)2F": {"spin": "singlet", "reacting_bonds": ["Al–F 1.66 Å, order 1.05"], "charges_e": ["Al +0.64"], "dipole_D": 2.02, "symmetry_number": 2}}, "reaction_enthalpy_at_298_K_kJ_mol": {"ωB97M-V": -94.2, "PW6B95-D3(BJ)": -103.9, "PBE0-D3(BJ)": -101.4, "r²SCAN-D4": -95.6, "range": "9.7 kJ/mol, 10% of their mean size", "signs": "agree"}, "of_which_zero_point_kJ_mol": -0.2, "reaction_entropy_at_298_K_J_mol_K": 34.1, "ωB97M-V_reaction_free_energy_at_1_bar_kJ_mol": {"100 °C": -106.5, "200 °C": -109.3, "300 °C": -112.0, "400 °C": -114.7}, "paths": [{"whole_spin": "singlet", "tries": 100, "path": "The lowest found. A lower one may exist.", "stages": [{"no_barrier": "On the potential the free reactants can fall together into an intermediate with both the old and the new bonds with no barrier. ωB97X-D3(BJ) single points at 23 places on that approach, from +4 to -201 kJ/mol over those molecules in their lowest spins, show none over 4 kJ/mol, though one between two of them wouldn't show, and that functional and basis tend to bind more than ωB97M-V does."}, {"repeated": "So it was repeated in ωB97X-V, which gave any structure and vibrations here.", "no_saddle_in_DFT": "On the potential the free products can fall together into an intermediate with both the old and the new bonds with no barrier. ωB97X-V single points at 17 places on that approach, from +0 to -41 kJ/mol over those molecules in their lowest spins (with the zero of the first run), rise by 5 kJ/mol, so there may be a barrier of up to about that, but a search from their top found no saddle of this reaction."}], "lowest_complexes_found": [{"what": "the products' complex", "enthalpy_over_the_free_reactants_at_298_K_kJ_mol": {"ωB97M-V": -223.6, "PW6B95-D3(BJ)": -217.2, "PBE0-D3(BJ)": -209.7, "r²SCAN-D4": -215.8, "range": "13.9 kJ/mol, 6% of their mean size", "signs": "agree"}, "entropy_at_298_K_J_mol_K": -197.0, "parting": ["Mo–F 4.22 Å, order 0.00", "Al–N 1.96 Å, order 0.57"], "forming": ["Mo–N 2.14 Å, order 0.69", "Al–F 1.68 Å, order 1.09"], "other_bonds_between_the_two": ["Mo–N 2.32 Å, order 0.47"], "charge_on_the_first_reactants_atoms_e": -0.13}, {"what": "an intermediate with both the old and the new bonds", "enthalpy_over_the_free_reactants_at_298_K_kJ_mol": {"ωB97M-V": -182.5, "PW6B95-D3(BJ)": -177.2, "PBE0-D3(BJ)": -169.5, "r²SCAN-D4": -181.1, "range": "13.0 kJ/mol, 7% of their mean size", "signs": "agree"}, "entropy_at_298_K_J_mol_K": -186.2, "parting": ["Mo–F 2.23 Å, order 0.32", "Al–N 2.01 Å, order 0.51"], "forming": ["Mo–N 2.12 Å, order 0.72", "Al–F 1.77 Å, order 0.68"], "charge_on_the_first_reactants_atoms_e": -0.04}, {"what": "the reactants' complex", "enthalpy_over_the_free_reactants_at_298_K_kJ_mol": {"ωB97M-V": -98.3, "PW6B95-D3(BJ)": -100.4, "PBE0-D3(BJ)": -96.8, "r²SCAN-D4": -114.4, "range": "17.6 kJ/mol, 17% of their mean size", "signs": "agree"}, "entropy_at_298_K_J_mol_K": -180.3, "parting": ["Mo–F 1.84 Å, order 0.97", "Al–N 1.94 Å, order 0.58"], "forming": ["Mo–N 2.19 Å, order 0.67", "Al–F 3.51 Å, order 0.00"], "other_bonds_between_the_two": ["O–Al 1.91 Å, order 0.53"], "charge_on_the_first_reactants_atoms_e": -0.06}]}], "rates": {"no_saddle": "The methods enter only by the reaction's free energy, so their agreement says nothing of the rate's error.", "°C": [100, 200, 300, 400], "log10_rate_constant_cm3_per_molecule_and_s": {"hard spheres": [-9.6, -9.6, -9.5, -9.5]}, "ωB97M-V_log10_chance_per_collision": [0.0, 0.0, 0.0, 0.0], "ωB97M-V_limited_at_300_°C_by": "the reactants' meeting, so this is only a ceiling, and the need to line up can make the real rate far lower"}, "doubts": ["Some of these results are doubtful; see the notes after them."], "notes_on_the_results": {"doubts": ["A stage of the singlet path has no saddle in DFT, and its rate takes that stage to be no bottleneck."]}, "run_times": ["search over shapes, conformers and spins, with the learned potential OrbMol-v2, 3 runs (6 to 20 atoms): 22 to 84 s each on 4 vCPUs (AMD EPYC, Intel Xeon).", "ωB97X-D3(BJ) relaxations and vibrations, and single points in four functionals, in PySCF, 3 runs (6 to 20 atoms): 175 to 990 s each on 8 vCPUs (AMD EPYC, Intel Xeon).", "search over shapes, conformers and spins, with the learned potential OrbMol-v2 (28 atoms): 123 s on 16 vCPUs (AMD EPYC).", "ωB97X-D3(BJ) relaxations and vibrations, and single points in four functionals, in PySCF (28 atoms): 1,302 s on 16 vCPUs (AMD EPYC).", "search for a reaction's path, with the learned potential OrbMol-v2 (34 atoms): 1,851 s on 16 vCPUs (AMD EPYC).", "ωB97X-D3(BJ) single points along a path, in PySCF (34 atoms): 1,066 s on 32 vCPUs (AMD EPYC).", "ωB97X-D3(BJ) single points along a path, and a saddle search from its top, in PySCF (34 atoms): 17,218 s on 32 vCPUs (AMD EPYC).", "ωB97X-V single points along a path, and a saddle search from its top, in PySCF (34 atoms): 46,385 s on 32 vCPUs (AMD EPYC).", "ωB97X-D3(BJ) relaxation of a complex, its vibrations, and single points in four functionals, in PySCF, 3 runs (34 atoms): 6,144 to 8,287 s each on 32 vCPUs (AMD EPYC, Intel Xeon)."]}